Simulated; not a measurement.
{"film": "amorphous In–Ga–Zn oxide (In:Ga:Zn = 2:2:1)", "defect": "one added Cl", "series": "Added Cl atoms in amorphous In–Ga–Zn oxide (In:Ga:Zn = 2:2:1), from site to site", "method": "Plane-wave PAW DFT in our DFT code, at the one k-point (¼, ¼, ¼) and at the film's own fixed lattice. r²SCAN found the structures, with the middle of a smooth cutoff at 330 eV in the searches and then at 540 eV. HSE06, DD-PBE0 and HISS are single points at those structures, at 510 eV. DD-PBE0 has 1/ε∞ = 0.278 of exact exchange, by the film's calculated ε∞, and HISS is a double range-separated hybrid. An even number of electrons was relaxed without spin, and then tested for a lower magnetic state in r²SCAN, but not in the hybrids. \"HSE06, relaxed\" is no single point, but has each structure converged again in HSE06. At each charge DFT relaxed starting structures about the site. Where a first round of those gave a form of the wanted sort, with an even number of electrons, a learned potential proposed more. The lowest form of that sort was taken, which needn't be the lowest in the cell. Where hops were searched, it then settled, step by step, into any lower minimum that it reaches with its charge kept, either over less than 0.2 eV or, if that minimum is no hop away, by a way no higher than its lowest hop. The film wasn't annealed about it. Only the ion Cl⁻ was searched, between the film's atoms or in the place of an O that it pushes out. The first starts lay within about 3.5 Å of the chosen O, and were followed wherever they relaxed to. A hop moves the defect by over 1.5 Å, or changes which anions are bonded to each other. It keeps its charge all the way, and in r²SCAN has a barrier back of at least 0.15 eV. Ways on which the charge leaves for a band weren't aimed at, and don't count. A move of under 2.5 Å counts only if the ion both loses a metal and gains one. Changing places with an O was hardly searched. A hop may only cross the void that it's in, and leaving that can take several times as much, so the lowest doesn't show how mobile it is. A hop's barrier is r²SCAN's highest saddle over the start, with no zero-point energy or correction for images. Where it has several, those within 0.1 eV of that one were tested too, and some lower ones, as where its prefactor is large. Its rate adds the waiting time over any of them that lengthens the wait by a quarter or more in some method. An untested one may still be the slowest. A rate is along that one way, and counts no time in any minimum but the start. A hop's end may fall further. A single hop may be undone, so these aren't the activation energies of diffusion. Climbing-image nudged elastic bands (NEBs) ran towards the likeliest neighbouring minima. A saddle was sought at each hump, and any that converged was relaxed down both sides, until saddles, or NEBs with no hump, joined the two ends, or a few rounds had run. The lowest hops found are given, with each sort of end in turn. Rates are from harmonic transition-state theory with quantum modes and no thermal expansion, times Skodje and Truhlar's tunnelling factor for a parabolic barrier. A prefactor is one saddle's rate divided by exp(−barrier/kT), so it includes the zero-point energy, which the barrier leaves out. Every method's rate has r²SCAN's prefactor, in which any other mode within 15 cm⁻¹ of zero counts as 15. The modes are the whole cell's, at the lower cutoff. Structures and charges are r²SCAN's. A way that was still unjoined after a few rounds of NEBs was dropped, unless those put it under every joined hop, in which case more were run. In, Ga and Zn count as bonded to O, F or N within 2.65, 2.35 and 2.5 Å, and to Cl within 0.35 more. Two anions are bonded within 2.1 Å, or 2.3 with Cl. A metal's count of O leaves out an added O₂. Its bond to O is broken or made if it passes that length by 0.15 Å on both sides.", "film's_making": "The film is modelled by 8 cubic, periodic and stoichiometric cells of 168 atoms, with no surface and no hydrogen of their own. A learned potential cooled each from a melt, at 10 K/ps from 1,900 to 700 K, at no pressure. r²SCAN relaxed the cells to zero pressure, though a cube keeps a shear stress of about 1 GPa, and aged them: it put a vacancy (neutral, and +2) or a proton at each O, or a hydride beside each metal atom, relaxed, undid that and relaxed again, and kept any form that was over 0.04 eV lower with no O–O or metal–metal bond. A wider search can still find lower ones. A sputtered or ALD film isn't made so, and its structure may differ.", "known_errors": "At 14 sites of seven such defects in two compositions, r²SCAN's search was repeated with about twice the starts and paths. Two, of F and Cl in an O's place, found lower starts and hadn't ended. Of the others' 14 lowest barriers, eight stayed within 0.05 eV, and six fell, by 3 to 23%, so a lower hop is often missed. Converged again in cells four times as large, in r²SCAN at the lower cutoff, 13 barriers moved by 0.06 eV (root mean square; 4% of their mean), and one of them by about 20%. Another, which moves 26 atoms, didn't converge there. At the same structures, 94 r²SCAN barriers, none of them O₂'s, differed in VASP by 0.05 eV (root mean square; 4% of their mean), and the oxide ion's by 9%. Against the RPA at the same structures, 131 barriers of F, Cl, N₂ and the oxide ion differed by 8% in r²SCAN, 4% in HSE06, 5% in DD-PBE0 and 14% in HISS (root mean squares, over their mean of 1.3 eV). These defects' prefactors weren't tested, and nor was the harmonic approximation.", "lab_check": "We know of no measured barrier or rate that is surely this defect's, so these values are unchecked.", "cell": {"atoms": "In28 Ga28 Zn14 O98", "side_Å": 12.85, "film's_density_g/cm³": 5.88}, "site": "cell 7, site 144, an O that was chosen at random, apart from its cell's others", "charges": [{"charge": "−1", "start": {"it_is": "a chloride ion", "its_anions": [{"atom": "Cl", "its_metals_(and_how_many_O_each_has)": "Zn at 2.40 Å (4 O), In at 2.54 Å (4 O)", "Bader_charge_e": -0.68}]}, "search": "21 relaxations at neighbouring places, 30 NEBs and 31 saddles, some of which may be the same", "hops": [{"hop": "Cl moves to another place", "its_move_Å": 2.83, "its_metals": {"kept": "In", "lost": "Zn", "gained": "In"}, "saddles_on_the_way": 3, "film's_change": {"furthest_move": "Cl by 2.83 Å", "move_over_0.5_Å": "1 Cl, 13 O, 2 In, 2 Zn and 3 Ga", "bonds_broken": "2 In–O, 1 Ga–O and 2 Zn–O", "bonds_made": "4 In–O, 3 Ga–O and 1 Zn–O"}, "saddle": {"its_unstable_mode_moves_most": "Cl", "its_anions": [{"atom": "Cl", "its_metals_(and_how_many_O_each_has)": "Zn at 2.36 Å (4 O), In at 2.44 Å (4 O), In at 2.99 Å (5 O)", "Bader_charge_e": -0.66}], "atoms_within_3.5_Å_of_the_moving_Cl_xyz": "Cl 0.00 0.00 0.00; Zn 0.85 -0.90 -2.02; In 0.53 -0.21 2.37; O -1.31 -1.12 2.12; O -1.03 -0.34 -2.57; O -1.03 2.55 -0.59; O 2.58 -0.08 -1.18; Ga -1.73 1.35 -1.84; In -2.80 -0.62 0.85; O 2.60 -0.24 1.81; Ga 3.10 0.83 0.33; In 0.80 2.86 -1.31; O -3.19 0.73 -0.76; O 2.35 2.54 0.13", "imaginary_wavenumber_cm⁻¹": 48}, "end": {"it_is": "a chloride ion", "its_anions": [{"atom": "Cl", "its_metals_(and_how_many_O_each_has)": "In at 2.45 Å (4 O), In at 2.97 Å (5 O)", "Bader_charge_e": -0.68}]}, "end_over_the_start_eV": {"r²SCAN": 0.22, "HSE06": 0.24, "DD-PBE0": 0.24, "HISS": 0.24, "HSE06, relaxed": 0.23}, "barrier_eV": {"r²SCAN": 0.91, "HSE06": 0.92, "DD-PBE0": 0.92, "HISS": 0.95, "HSE06, relaxed": 0.93}, "barrier's_range_across_methods": {"eV": 0.04, "percent_of_their_mean": 4}, "zero-point_change_eV": 0.0, "rates": {"100 °C": {"prefactor_THz": 2.1, "log10_of_the_rate_per_second": {"r²SCAN": 0.1, "HSE06": -0.1, "DD-PBE0": -0.1, "HISS": -0.5, "HSE06, relaxed": -0.2}, "range_in_decades": 0.6}, "250 °C": {"prefactor_THz": 2.1, "log10_of_the_rate_per_second": {"r²SCAN": 3.6, "HSE06": 3.5, "DD-PBE0": 3.5, "HISS": 3.2, "HSE06, relaxed": 3.4}, "range_in_decades": 0.4}, "400 °C": {"prefactor_THz": 2.1, "log10_of_the_rate_per_second": {"r²SCAN": 5.5, "HSE06": 5.5, "DD-PBE0": 5.4, "HISS": 5.2, "HSE06, relaxed": 5.4}, "range_in_decades": 0.3}}, "notes": ["Much of the cell rearranges on the way, so its barrier and prefactor may depend strongly on the cell's size."]}, {"hop": "Cl moves to another place", "its_move_Å": 1.92, "its_metals": {"kept": "Zn", "lost": "In", "gained": "In2Zn"}, "saddles_on_the_way": 1, "film's_change": {"furthest_move": "O by 2.05 Å", "move_over_0.5_Å": "4 O, 1 Cl, 4 Zn, 2 Ga and 1 In", "bonds_broken": "1 In–O, 3 Ga–O and 3 Zn–O", "bonds_made": "1 In–O, 3 Ga–O and 4 Zn–O"}, "saddle": {"its_unstable_mode_moves_most": "Cl", "its_anions": [{"atom": "Cl", "its_metals_(and_how_many_O_each_has)": "Zn at 2.25 Å (4 O), Zn at 2.36 Å (3 O), In at 2.88 Å (4 O)", "Bader_charge_e": -0.67}], "atoms_within_3.5_Å_of_the_moving_Cl_xyz": "Cl 0.00 0.00 0.00; Zn -0.08 1.45 -1.72; Zn 1.51 -1.64 -0.76; O -1.34 2.38 0.06; O 2.07 -1.57 1.13; O -1.62 -1.80 1.56; In -0.20 2.32 1.69; O 0.66 -0.14 -2.80; O 0.08 -2.97 -0.36; O -0.21 0.72 2.94; In -2.00 -2.32 -0.52; O 1.89 2.21 1.26; In 0.35 -2.45 1.99; O -1.72 -1.41 -2.30; In 3.01 0.19 1.49", "imaginary_wavenumber_cm⁻¹": 48}, "end": {"it_is": "a chloride ion", "its_anions": [{"atom": "Cl", "its_metals_(and_how_many_O_each_has)": "In at 2.42 Å (4 O), Zn at 2.69 Å (4 O), Zn at 2.77 Å (4 O), In at 2.98 Å (6 O)", "Bader_charge_e": -0.63}]}, "end_over_the_start_eV": {"r²SCAN": 1.0, "HSE06": 1.03, "DD-PBE0": 1.06, "HISS": 1.16, "HSE06, relaxed": 0.95}, "barrier_eV": {"r²SCAN": 1.52, "HSE06": 1.53, "DD-PBE0": 1.54, "HISS": 1.56, "HSE06, relaxed": 1.52}, "barrier's_range_across_methods": {"eV": 0.04, "percent_of_their_mean": 3}, "zero-point_change_eV": -0.01, "rates": {"100 °C": {"prefactor_THz": 39.0, "log10_of_the_rate_per_second": {"r²SCAN": -6.9, "HSE06": -7.0, "DD-PBE0": -7.2, "HISS": -7.5, "HSE06, relaxed": -6.9}, "range_in_decades": 0.6}, "250 °C": {"prefactor_THz": 42.0, "log10_of_the_rate_per_second": {"r²SCAN": -1.0, "HSE06": -1.1, "DD-PBE0": -1.2, "HISS": -1.4, "HSE06, relaxed": -1.0}, "range_in_decades": 0.4}, "400 °C": {"prefactor_THz": 43.0, "log10_of_the_rate_per_second": {"r²SCAN": 2.3, "HSE06": 2.2, "DD-PBE0": 2.1, "HISS": 1.9, "HSE06, relaxed": 2.3}, "range_in_decades": 0.3}}}], "barriers_of_the_other_hops_that_were_found,_in_r²SCAN_at_the_lower_cutoff_eV": [1.86]}], "note_on_the_runs": "A run of rough relaxations has up to four, with the time of all and the steps of the longest.", "run_times": ["rough r²SCAN relaxations of a search, in our DFT code, 6 runs (169 atoms): 489 to 3,022 s each on 4 vCPUs (AMD EPYC, Intel Xeon).", "rough r²SCAN bands, with their saddles and descents, in our DFT code, 30 runs (169 atoms): 600 to 10,589 s each on 4 vCPUs (AMD EPYC, Intel Xeon).", "r²SCAN saddle search and single point, in our DFT code, 2 runs (169 atoms): 325 to 339 s each on 8 vCPUs (AMD EPYC 9755).", "single points in HSE06, DD-PBE0, HISS, with the search for lower states, in our DFT code, 4 runs (169 atoms): 39 to 43 s each on one H100.", "HSE06 saddle search and single point, in our DFT code, 2 runs (169 atoms): 29 to 60 s each on one H100.", "r²SCAN relaxation and single point, in our DFT code, 2 runs (169 atoms): 216 to 252 s each on 8 vCPUs (AMD EPYC 9755).", "HSE06 relaxation and single point, in our DFT code, 2 runs (169 atoms): 25 to 31 s each on one H100.", "the whole cell's rough r²SCAN force constants, by finite differences, in our DFT code, 3 runs (169 atoms): 180 to 186 s each on one H100."]}